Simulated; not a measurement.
{"series": "Single impacts of H at 25 eV on bare Mo(110), along the normal", "what_changes": "the aim", "about": "These values are gathered from the members' own records, and the series may have further members that aren't given here. A pair of members is compared in the methods that have both. The methods disagree on it if two put it in opposite orders, each by more than any stated margin, and it's otherwise too close to tell if one is within that margin. Signs are counted likewise. A percentage is null where the mean size is within the margin. Agreement between methods doesn't show that they're right.", "quantities": [{"quantity": "the projectile's greatest depth beneath the host's highest atom, in Å", "methods_and_checks": ["Each value is from one trajectory of a neutral atom into a slab at rest, by Born–Oppenheimer dynamics in VASP in the functional that is named. It hasn't been checked against measurements."], "members": [{"member": "a point 0.1 Å from the highest Mo atom", "r²SCAN": -0.77}, {"member": "point 1 of an evenly scattered sequence", "note": "Its own record lists a doubt.", "r²SCAN": 10.28}]}, {"quantity": "the greatest kinetic energy of any of the slab's atoms, in eV", "methods_and_checks": ["Each value is from one trajectory of a neutral atom into a slab at rest, by Born–Oppenheimer dynamics in VASP in the functional that is named. It hasn't been checked against measurements."], "members": [{"member": "a point 0.1 Å from the highest Mo atom", "r²SCAN": 1.02}, {"member": "point 1 of an evenly scattered sequence", "note": "Its own record lists a doubt.", "r²SCAN": 0.93}]}, {"quantity": "the potential energy at the step with the greatest force on the projectile, in eV", "methods_and_checks": ["Single points in VASP on structures from one r²SCAN trajectory for each member, counted from the slab at rest and the projectile far away. All the methods share those structures, and what an impact leaves is partly chance, so their agreement doesn't make a jump between members a trend. No such energy has been checked against a measurement."], "members": [{"member": "a point 0.1 Å from the highest Mo atom", "r²SCAN": 24.62, "r²SCAN+rVV10": 24.62, "PBEsol": 24.54, "RPBE": 24.84}, {"member": "point 1 of an evenly scattered sequence", "note": "Its own record lists a doubt.", "r²SCAN": 22.12, "r²SCAN+rVV10": 22.1, "PBEsol": 21.96, "RPBE": 22.35}], "agreement": {"margin": 0.2, "all methods": {"on_each_member's_sign": {"agree": 2, "disagree": 0}, "on_each_pair's_order": {"agree": 1, "disagree": 0}}, "r²SCAN+rVV10 against r²SCAN": {"on_each_member's_sign": {"agree": 2, "disagree": 0}, "on_each_pair's_order": {"agree": 1, "disagree": 0}, "mean_difference": -0.01, "mean_absolute_difference_as_percent_of_the_mean_size": 0.0, "mean_absolute_difference_in_changes_between_members_as_percent_of_their_mean_size": 0.8}, "PBEsol against r²SCAN": {"on_each_member's_sign": {"agree": 2, "disagree": 0}, "on_each_pair's_order": {"agree": 1, "disagree": 0}, "mean_difference": -0.12, "mean_absolute_difference_as_percent_of_the_mean_size": 0.5, "mean_absolute_difference_in_changes_between_members_as_percent_of_their_mean_size": 3.2}, "RPBE against r²SCAN": {"on_each_member's_sign": {"agree": 2, "disagree": 0}, "on_each_pair's_order": {"agree": 1, "disagree": 0}, "mean_difference": 0.225, "mean_absolute_difference_as_percent_of_the_mean_size": 1.0, "mean_absolute_difference_in_changes_between_members_as_percent_of_their_mean_size": 0.4}}}]}